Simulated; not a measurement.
{"formula": "Na3Cu3As2", "space_group": "R-3m", "property": "band gap", "method": {"name": "HSE06, without phonons or spin–orbit coupling, but for the values that name the coupling", "program": "dft", "known_error": "In our tests on 80 compounds of Cu or Ag, HSE06 missed the measured gap by 0.35 eV on average, and was usually too narrow."}, "notes": ["HSE06's band edges were sought on its k-mesh, at points where the ground state's bands lie at or near their edges, and where its own levels pointed to a narrower gap. So a place that symmetry doesn't fix is usually taken from those bands, and is only rough.", "Coordinates of k are in the reciprocal axes of the conventional cell."], "values": {"band_gap_eV": 0.93, "gap_type": "indirect", "valence_top_at": "zone-boundary point k = (0, 0, 1.5)", "conduction_bottom_at": "Γ", "least_direct_gap_eV": 1.21, "least_direct_gap_at": "near k = (0, 0, 0.71)", "band_gap_with_spin_orbit_eV": 0.88}, "structure": {"cell": {"a": 5.209, "c": 19.732}, "sites": [["Na", "3a", 0, 0, 0], ["Na", "6c", 0, 0, 0.4104], ["Cu", "9d", 0.5, 0, 0.5], ["As", "6c", 0, 0, 0.2581]], "relaxed_in": "r²SCAN", "starting_structure": "a guess, made by putting other elements into another crystal's structure, and relaxing or resizing it with learned potentials"}, "ground_state": {"method": "r²SCAN", "program": "dft", "energy_above_hull_meV_per_atom": 0, "band_gap_eV": 0.45, "magnetic_order": "none"}, "notes_on_the_results": {"notes": ["The gap with spin–orbit coupling is HSE06's, less the 0.05 eV that the coupling takes from the gap in r²SCAN on this structure."]}, "run_times": {"this_property": ["HSE06 single point with band energies (8 atoms, 108 k-points, bands at 2 k-points): 15 s on 16 vCPUs (AMD EPYC).", "r²SCAN+SOC single point with band energies (8 atoms, 108 k-points, with a search for the band edges over many further k-points): 9 s on 16 vCPUs (Intel Xeon).", "Together these used 6.4 vCPU-minutes.", "Of these, the runs added for a study of the band edges with spin–orbit coupling (methods run: r²SCAN+SOC) used 2.4 vCPU-minutes.", "A calculation may also rest on runs that weren't added for it."]}}